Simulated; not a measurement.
{"material": "Fm-3m InTe(100) on Cmc2₁ BaMgF₄(010)", "family": "metals on semiconductors and insulators", "design": {"substrate": "BaMgF4", "film": "InTe", "fit": 1}, "method": "One abrupt interface between two stoichiometric slabs in vacuum, at 0 K, with the film strained to the substrate. Indices are on the axes of each space group's standard setting. Each crystal was relaxed beforehand in r²SCAN+rVV10 in VASP. The learned potential PET-MAD ranked its faces and endings, and with D3 chose the arrangement, and but for magnetic metals and some other magnets set the film's thinning and inner displacements and each slab's far face, which DFT holds as they are. r²SCAN+rVV10 in our DFT code (PAW, 480 eV, dipole correction) relaxed up to 6 Å on each side of the interface, and the same atoms of each slab alone, for up to three pairs of endings. The values are those of the pair with the highest work of separation less the cost of its two cuts, which is the potential's less what the bare slabs gain in DFT. Band edges are those of the unstrained bulk crystals in HSE06, plus any spin–orbit shift from r²SCAN in VASP, lined up by the atoms' potentials in each slab's middle, and followed to the interface along any field there.", "check_against_measurements": {"summary": "The barriers were compared with published measurements on 249 pairs, whatever face was measured and with a pair's two barriers related by its measured gap, and were 0.45 eV off for electrons and 0.53 for holes (root mean square), with the largest misses on wide gaps. Their differences between two substrates under one metal beat predicting none, though for electrons only narrowly without the gaps of over 5 eV, but those between two metals on one substrate didn't: they were 0.44 eV off against 0.38, though 70% of those measured at 0.2 eV or more had the right sign. The works were compared with those of 62 pairs, mostly from liquid drops on ceramics or glass and then raised by 28% (the median by which the solid metals' calculated surface energies exceed their liquids' measured surface tensions), and were 0.76 J/m² too high on average, most of all on nitrides, SiC and diamond, and their differences were worse than predicting none (1.04 against 0.54 J/m²). The dipole is unchecked. Where two metals' barriers were calculated to differ by 0.65 eV or more, the measured difference was typically a third of that, so a ranking of metals is the calculation's, and may not hold in real contacts. The 25 electron barriers that were calculated at 0.6 eV or less, with 1.5 eV or more for holes, were 0.5 eV too low on average. About a fifth of the library was added after this comparison: most of its magnets, ordered alloys and semimetals, every crystal of over 24 atoms, and those with Pr, Nd or a noble gas. Eleven electron barriers with those metals, seven of them Cr's, were then 0.77 eV off, or 0.43 without Cr on BN, which was 2.2 eV too low. Three more were stopped unfinished.", "properties": {"electron barrier": {"bar": "missed, with an error in a change of substrate of 0.63 eV, against a bar of 0.40 and 1.31 for predicting no change", "least_change_taken_as_resolved": "0.65 eV"}, "hole barrier": {"bar": "missed, with an error in a change of substrate of 0.80 eV, against a bar of 0.40 and 1.71 for predicting no change", "least_change_taken_as_resolved": "0.8 eV"}}, "failed": {"a barrier's change between two metals on one substrate": "an error of 0.44 eV, against a bar of 0.40 and 0.38 for predicting no change", "work of separation": "an error in a change of 1.04 J/m², against a bar of 0.45 and 0.54 for predicting no change"}}, "known_limit": "Against measurements of liquid metals on crystals with a gap, this method's works of separation did worse than predicting no change. They are those of ideal, clean faces, and can be many times the measured ones, above all on diamond, SiC and nitrides. Our DFT code often warns that a k-mesh, which is shifted off Γ, lacks the crystal's symmetry. For 107 bulk crystals with that warning, the HSE06 gaps were within 0.1 eV of VASP's. Its effect on the slabs is untested.", "warnings": ["Nothing tests how far the two crystals would react in time, or whether this interface could be grown. Other faces, endings or oxygen contents can give very different values."], "substrate": {"formula": "BaMgF4", "space_group": "Cmc2_1", "lattice_lengths_A": [4.108, 14.245, 5.765], "face": "(010)", "cells_in_the_ending": 1, "outer_planes_before_relaxing": "F, F at 0.4 Å, Ba at 0.7 Å, MgF at 1.6 Å", "on_the_relaxed_bare_face": "each element's outermost atom lies at a depth of 0.0 Å for F, 0.9 Å for Ba and 1.4 Å for Mg", "hse06_gap_eV": 9.46, "r2scan_rvv10_gap_without_spin_orbit_coupling_eV": 8.11, "spin_orbit_coupling_included": true, "bare_ionisation_energy_eV": 10.08, "bare_electron_affinity_eV": 0.61}, "film": {"formula": "InTe", "space_group": "Fm-3m", "lattice_lengths_A": [6.197, 6.197, 6.197], "face": "(100)", "cells_in_the_ending": 1, "outer_planes_before_relaxing": "InTe, InTe at 3.1 Å", "on_the_relaxed_bare_face": "each element's outermost atom lies at a depth of 0.0 Å for Te and 0.2 Å for In", "note": "The lattice lengths are the unstrained crystal's, and the bare levels the strained film's.", "bare_work_function_eV": 4.47}, "fit": "6 cells of InTe(100) on 5 of BaMgF₄(010), with [01-3] along [201], in 118.4 Å² and 228 atoms; the film is strained by +4.8% and −1.9% in the plane and −0.4% along its normal", "values": {"electron_barrier_eV": 3.59, "hole_barrier_eV": 5.87, "work_of_separation_J_per_m2": 0.28, "shortest_distance_across_A": 2.84, "interface_dipole_eV": 0.27}, "standard_errors": {}, "definitions": {"electron_barrier_eV": "The substrate's conduction edge less the Fermi level.", "hole_barrier_eV": "The Fermi level less the substrate's valence edge.", "work_of_separation_J_per_m2": "The energy to part the interface into two relaxed slabs, with the film still strained.", "shortest_distance_across_A": "The shortest distance between an atom of the substrate and one of the film.", "interface_dipole_eV": "How far joining raises the film's levels against the substrate's, from where a common vacuum level puts them."}, "search": ["the learned potential PET-MAD, with D3's dispersion, relaxed 32 placings, and has a work of separation of 0.30 J/m² for this one", "BaMgF₄ ends, before relaxing and in one cell of its face, in F, F at 0.4 Å, Ba at 0.7 Å, MgF at 1.6 Å", "InTe ends, before relaxing and in one cell of its face, in InTe, InTe at 3.1 Å"], "other_endings": [], "bonding": "shortest distance across 2.84 Å (In–F, the film's atom first); contacts within 1.17 times their covalent radii and 0.7 Å of both atoms' shortest: Te–Ba 2.5 per nm² at 3.64–3.85 Å, In–Ba 1.7 per nm² at 3.82–3.92 Å", "structure": {"cell_A": [[-8.217, 5.765, 0.0], [-4.108, -11.529, 0.0], [0.0, 0.0, 46.08]], "symbols": "F F Ba Mg F F F F Mg Ba F F F F Ba Mg F F F F Mg Ba F F F F Ba Mg F F F F Mg Ba F F F F Ba Mg F F F F Mg Ba F F F F Ba Mg F F F F Mg Ba F F F F Ba Mg F F F F Mg Ba F F F F Ba Mg F F F F Mg Ba F F F F Ba Mg F F F F Mg Ba F F F F Ba Mg F F F F Mg Ba F F F F Ba Mg F F F F Mg Ba F F F F Ba Mg F F F F Mg Ba F F F F Ba Mg F F F F Mg Ba F F F F Ba Mg F F F F Mg Ba F F F F Ba Mg F F F F Mg Ba F F F F Ba Mg F F F F Mg Ba F F In Te In Te In Te In Te In Te In Te In Te In Te In Te In Te In Te In Te In Te In Te In Te In Te In Te In Te In Te In Te In Te In Te In Te In Te", "substrate_atoms": 180, "positions_from_the_learned_potential_A": [[-6.16, -1.45, 7.0], [-6.16, -4.33, 7.38], [-8.22, -2.87, 7.86], [-6.16, -0.16, 8.44], [-8.22, -0.19, 8.61], [-6.16, -1.88, 9.52], [-6.16, -4.8, 10.07], [-8.22, -3.1, 10.9], [-6.16, -3.07, 11.04], [-8.22, -0.01, 11.87], [-6.16, -1.57, 12.23], [-6.16, -4.25, 12.6], [-8.22, -1.37, 14.12], [-4.11, -4.45, 14.49], [-6.16, -2.9, 14.85], [-8.22, -0.2, 15.67], [-6.16, -0.22, 15.8], [-8.22, -1.95, 16.6], [-8.22, -4.83, 17.24], [-6.16, -3.11, 18.04], [-8.22, -3.08, 18.17], [-6.16, -0.01, 18.99], [-8.22, -1.57, 19.35], [-4.11, -4.25, 19.72], [-6.16, -1.37, 21.24], [-6.16, -4.45, 21.61], [-8.22, -2.89, 21.93], [-6.17, -0.19, 22.78], [-8.22, -0.23, 22.94], [-6.19, -1.85, 23.86], [-6.17, -4.75, 24.34], [-4.11, -3.07, 25.24], [-6.15, -3.05, 25.39], [-4.13, -0.02, 25.92], [-6.17, -1.56, 26.63], [-6.05, -4.27, 26.9], [-6.16, 4.31, 7.0], [-6.16, 1.43, 7.38], [-8.22, 2.89, 7.86], [-10.27, -5.92, 8.44], [-8.22, 5.57, 8.61], [-6.16, 3.89, 9.52], [-6.16, 0.96, 10.07], [-8.22, 2.66, 10.9], [-6.16, 2.69, 11.04], [-8.22, 5.75, 11.87], [-6.16, 4.2, 12.23], [-6.16, 1.51, 12.6], [-8.22, 4.4, 14.12], [-4.11, 1.32, 14.49], [-6.16, 2.87, 14.85], [-8.22, 5.57, 15.67], [-10.27, -5.99, 15.8], [-8.22, 3.82, 16.6], [-8.22, 0.94, 17.24], [-6.16, 2.66, 18.04], [-8.22, 2.69, 18.17], [-10.27, -5.78, 18.99], [-8.22, 4.2, 19.35], [-4.11, 1.51, 19.72], [-10.27, -7.13, 21.24], [-6.16, 1.32, 21.61], [-8.22, 2.87, 21.95], [-10.27, -5.95, 22.8], [-8.21, 5.56, 22.95], [-6.16, 3.85, 23.77], [-6.17, 1.02, 24.3], [-4.11, 2.7, 25.23], [-6.18, 2.71, 25.37], [-8.18, -5.85, 25.95], [-10.23, -7.23, 26.43], [-6.23, 1.41, 26.79], [-2.05, -1.45, 7.0], [-2.05, -4.33, 7.38], [-4.11, -2.87, 7.86], [-2.05, -0.16, 8.44], [-4.11, -0.19, 8.61], [-2.05, -1.88, 9.52], [-2.05, -4.8, 10.07], [-4.11, -3.1, 10.9], [-2.05, -3.07, 11.04], [-4.11, -0.01, 11.87], [-2.05, -1.57, 12.23], [-2.05, -4.25, 12.6], [-4.11, -1.37, 14.12], [-8.22, 1.32, 14.49], [-2.05, -2.9, 14.85], [-4.11, -0.2, 15.67], [-2.05, -0.22, 15.8], [-4.11, -1.95, 16.6], [-4.11, -4.83, 17.24], [-2.05, -3.11, 18.04], [-4.11, -3.08, 18.17], [-2.05, -0.01, 18.99], [-4.11, -1.57, 19.35], [-8.22, 1.51, 19.72], [-2.05, -1.37, 21.24], [-2.05, -4.45, 21.61], [-4.1, -2.89, 21.94], [-2.05, -0.19, 22.79], [-4.11, -0.23, 22.94], [-2.06, -1.87, 23.82], [-2.05, -4.74, 24.29], [-8.23, 2.72, 25.24], [-2.05, -3.05, 25.4], [-0.03, -0.08, 25.99], [-2.1, -1.51, 26.55], [-2.02, -4.41, 26.79], [-6.16, -7.21, 7.0], [-2.05, 1.43, 7.38], [-8.22, -8.64, 7.86], [-6.16, -5.92, 8.44], [-8.22, -5.96, 8.61], [-6.16, -7.64, 9.52], [-2.05, 0.96, 10.07], [-4.11, 2.66, 10.9], [-6.16, -8.84, 11.04], [-8.22, -5.78, 11.87], [-6.16, -7.33, 12.23], [-6.16, -10.01, 12.6], [-8.22, -7.13, 14.12], [-4.11, -10.21, 14.49], [-6.16, -8.66, 14.85], [-8.22, -5.96, 15.67], [-6.16, -5.99, 15.8], [-8.22, -7.71, 16.6], [-4.11, 0.94, 17.24], [-6.16, -8.87, 18.04], [-4.11, 2.69, 18.17], [-6.16, -5.78, 18.99], [-8.22, -7.33, 19.35], [-4.11, -10.01, 19.72], [-6.16, -7.13, 21.24], [-2.05, 1.32, 21.61], [-4.11, 2.87, 21.95], [-6.16, -5.95, 22.79], [-8.22, -5.97, 22.95], [-6.14, -7.65, 23.82], [-2.06, 1.01, 24.3], [-4.1, -8.91, 25.29], [-6.16, -8.84, 25.4], [-4.08, -5.81, 25.88], [-6.12, -7.27, 26.5], [-2.11, 1.37, 26.81], [-10.27, -1.45, 7.0], [-10.27, -4.33, 7.38], [-4.11, -8.64, 7.86], [-10.27, -0.16, 8.44], [-4.11, -5.96, 8.61], [-10.27, -1.88, 9.52], [-10.27, -4.8, 10.07], [-4.11, -8.86, 10.9], [-10.27, -3.07, 11.04], [-4.11, -5.78, 11.87], [-10.27, -1.57, 12.23], [-10.27, -4.25, 12.6], [-4.11, -7.13, 14.12], [-8.22, -4.45, 14.49], [-10.27, -2.9, 14.85], [-4.11, -5.96, 15.67], [-10.27, -0.22, 15.8], [-4.11, -7.71, 16.6], [-4.11, -10.59, 17.24], [-10.27, -3.11, 18.04], [-4.11, -8.84, 18.17], [-10.27, -0.01, 18.99], [-4.11, -7.33, 19.35], [-8.22, -4.25, 19.72], [-10.27, -1.37, 21.24], [-10.27, -4.45, 21.61], [-4.11, -8.67, 21.95], [-10.27, -0.2, 22.78], [-4.11, -5.98, 22.95], [-10.26, -1.92, 23.81], [-10.26, -4.8, 24.4], [-8.21, -3.11, 25.34], [-10.28, -3.1, 25.44], [-8.23, -0.06, 25.92], [-10.3, -1.5, 26.47], [-10.27, -4.35, 27.02], [-3.04, -3.51, 38.84], [-8.18, 1.29, 39.08], [-8.17, 1.3, 35.99], [-3.04, -3.5, 35.82], [-3.08, -3.48, 32.62], [-8.18, 1.28, 32.78], [-8.17, 1.3, 29.71], [-2.9, -3.37, 29.7], [-5.09, -9.28, 38.84], [-10.23, -4.47, 39.08], [-10.22, -4.47, 35.99], [-5.1, -9.27, 35.82], [-4.94, -9.28, 32.69], [-10.23, -4.45, 32.79], [-10.24, -4.49, 29.59], [-5.12, -9.33, 29.71], [-7.15, -5.43, 38.84], [-4.07, -6.39, 39.08], [-4.06, -6.39, 35.99], [-7.15, -5.42, 35.82], [-7.11, -5.44, 32.63], [-4.03, -6.37, 32.77], [-3.98, -6.37, 29.73], [-7.54, -5.73, 29.51], [-9.2, -1.59, 38.84], [-6.12, -2.55, 39.08], [-6.11, -2.55, 35.99], [-9.21, -1.58, 35.82], [-9.07, -1.63, 32.53], [-6.1, -2.55, 32.78], [-6.1, -2.8, 28.98], [-9.29, -1.68, 29.57], [-5.09, 0.33, 38.84], [-2.02, -0.63, 39.08], [-2.0, -0.62, 35.99], [-5.1, 0.34, 35.82], [-5.13, 0.29, 32.65], [-2.03, -0.61, 32.92], [-1.97, -0.62, 30.01], [-4.85, 0.42, 29.6], [-7.15, 4.17, 38.84], [-8.18, -8.31, 39.08], [-8.17, -8.31, 35.99], [-7.15, 4.18, 35.82], [-7.15, 4.19, 32.61], [-8.23, -8.35, 32.85], [-7.91, -8.49, 29.99], [-7.37, 4.32, 29.54]], "relaxed_positions_A": [[-6.16, -1.45, 7.0], [-6.16, -4.33, 7.38], [-8.22, -2.87, 7.86], [-6.16, -0.16, 8.44], [-8.22, -0.19, 8.61], [-6.16, -1.88, 9.52], [-6.16, -4.8, 10.07], [-8.22, -3.1, 10.9], [-6.16, -3.07, 11.04], [-8.22, -0.01, 11.87], [-6.16, -1.57, 12.23], [-6.16, -4.25, 12.6], [-8.22, -1.37, 14.12], [-4.11, -4.45, 14.49], [-6.16, -2.9, 14.85], [-8.22, -0.2, 15.67], [-6.16, -0.22, 15.8], [-8.22, -1.95, 16.6], [-8.22, -4.83, 17.24], [-6.16, -3.11, 18.04], [-8.22, -3.08, 18.17], [-6.16, -0.01, 18.99], [-8.22, -1.57, 19.35], [-4.11, -4.25, 19.72], [-6.16, -1.37, 21.24], [-6.16, -4.45, 21.61], [-8.22, -2.9, 21.98], [-6.17, -0.19, 22.79], [-8.22, -0.23, 22.93], [-6.18, -1.9, 23.79], [-6.17, -4.75, 24.33], [-4.11, -3.06, 25.2], [-6.16, -3.04, 25.39], [-4.13, 0.0, 25.97], [-6.17, -1.5, 26.55], [-6.09, -4.27, 26.88], [-6.16, 4.31, 7.0], [-6.16, 1.43, 7.38], [-8.22, 2.89, 7.86], [-10.27, -5.92, 8.44], [-8.22, 5.57, 8.61], [-6.16, 3.89, 9.52], [-6.16, 0.96, 10.07], [-8.22, 2.66, 10.9], [-6.16, 2.69, 11.04], [-8.22, 5.75, 11.87], [-6.16, 4.2, 12.23], [-6.16, 1.51, 12.6], [-8.22, 4.4, 14.12], [-4.11, 1.32, 14.49], [-6.16, 2.87, 14.85], [-8.22, 5.57, 15.67], [-10.27, -5.99, 15.8], [-8.22, 3.82, 16.6], [-8.22, 0.94, 17.24], [-6.16, 2.66, 18.04], [-8.22, 2.69, 18.17], [-10.27, -5.78, 18.99], [-8.22, 4.2, 19.35], [-4.11, 1.51, 19.72], [-10.27, -7.13, 21.24], [-6.16, 1.32, 21.61], [-8.22, 2.86, 22.0], [-10.28, -5.96, 22.81], [-8.21, 5.55, 22.93], [-6.16, 3.82, 23.73], [-6.18, 1.01, 24.3], [-4.11, 2.69, 25.2], [-6.17, 2.72, 25.36], [-8.18, -5.78, 26.0], [-10.23, -7.2, 26.39], [-6.21, 1.45, 26.8], [-2.05, -1.45, 7.0], [-2.05, -4.33, 7.38], [-4.11, -2.87, 7.86], [-2.05, -0.16, 8.44], [-4.11, -0.19, 8.61], [-2.05, -1.88, 9.52], [-2.05, -4.8, 10.07], [-4.11, -3.1, 10.9], [-2.05, -3.07, 11.04], [-4.11, -0.01, 11.87], [-2.05, -1.57, 12.23], [-2.05, -4.25, 12.6], [-4.11, -1.37, 14.12], [-8.22, 1.32, 14.49], [-2.05, -2.9, 14.85], [-4.11, -0.2, 15.67], [-2.05, -0.22, 15.8], [-4.11, -1.95, 16.6], [-4.11, -4.83, 17.24], [-2.05, -3.11, 18.04], [-4.11, -3.08, 18.17], [-2.05, -0.01, 18.99], [-4.11, -1.57, 19.35], [-8.22, 1.51, 19.72], [-2.05, -1.37, 21.24], [-2.05, -4.45, 21.61], [-4.1, -2.9, 21.99], [-2.05, -0.19, 22.8], [-4.11, -0.22, 22.93], [-2.06, -1.91, 23.78], [-2.05, -4.74, 24.3], [-8.23, 2.72, 25.22], [-2.05, -3.04, 25.4], [-0.02, -0.02, 26.08], [-2.08, -1.48, 26.52], [-2.03, -4.36, 26.81], [-6.16, -7.21, 7.0], [-2.05, 1.43, 7.38], [-8.22, -8.64, 7.86], [-6.16, -5.92, 8.44], [-8.22, -5.96, 8.61], [-6.16, -7.64, 9.52], [-2.05, 0.96, 10.07], [-4.11, 2.66, 10.9], [-6.16, -8.84, 11.04], [-8.22, -5.78, 11.87], [-6.16, -7.33, 12.23], [-6.16, -10.01, 12.6], [-8.22, -7.13, 14.12], [-4.11, -10.21, 14.49], [-6.16, -8.66, 14.85], [-8.22, -5.96, 15.67], [-6.16, -5.99, 15.8], [-8.22, -7.71, 16.6], [-4.11, 0.94, 17.24], [-6.16, -8.87, 18.04], [-4.11, 2.69, 18.17], [-6.16, -5.78, 18.99], [-8.22, -7.33, 19.35], [-4.11, -10.01, 19.72], [-6.16, -7.13, 21.24], [-2.05, 1.32, 21.61], [-4.11, 2.86, 22.0], [-6.16, -5.96, 22.79], [-8.22, -5.98, 22.94], [-6.15, -7.68, 23.78], [-2.05, 1.01, 24.31], [-4.11, -8.89, 25.25], [-6.16, -8.83, 25.39], [-4.1, -5.76, 25.96], [-6.14, -7.24, 26.47], [-2.13, 1.41, 26.83], [-10.27, -1.45, 7.0], [-10.27, -4.33, 7.38], [-4.11, -8.64, 7.86], [-10.27, -0.16, 8.44], [-4.11, -5.96, 8.61], [-10.27, -1.88, 9.52], [-10.27, -4.8, 10.07], [-4.11, -8.86, 10.9], [-10.27, -3.07, 11.04], [-4.11, -5.78, 11.87], [-10.27, -1.57, 12.23], [-10.27, -4.25, 12.6], [-4.11, -7.13, 14.12], [-8.22, -4.45, 14.49], [-10.27, -2.9, 14.85], [-4.11, -5.96, 15.67], [-10.27, -0.22, 15.8], [-4.11, -7.71, 16.6], [-4.11, -10.59, 17.24], [-10.27, -3.11, 18.04], [-4.11, -8.84, 18.17], [-10.27, -0.01, 18.99], [-4.11, -7.33, 19.35], [-8.22, -4.25, 19.72], [-10.27, -1.37, 21.24], [-10.27, -4.45, 21.61], [-4.11, -8.67, 21.99], [-10.27, -0.2, 22.79], [-4.11, -5.98, 22.95], [-10.27, -1.95, 23.77], [-10.27, -4.79, 24.38], [-8.22, -3.09, 25.26], [-10.28, -3.08, 25.42], [-8.22, -0.02, 25.99], [-10.31, -1.46, 26.42], [-10.27, -4.32, 26.97], [-3.0, -3.53, 38.9], [-8.14, 1.27, 39.14], [-8.12, 1.28, 36.04], [-3.0, -3.52, 35.88], [-3.07, -3.49, 32.65], [-8.14, 1.27, 32.72], [-8.18, 1.33, 29.66], [-2.94, -3.37, 29.72], [-5.05, -9.3, 38.9], [-10.19, -4.49, 39.14], [-10.18, -4.49, 36.04], [-5.05, -9.29, 35.88], [-5.0, -9.27, 32.73], [-10.23, -4.43, 32.81], [-10.24, -4.48, 29.8], [-5.1, -9.32, 29.71], [-7.1, -5.45, 38.9], [-4.03, -6.41, 39.14], [-4.01, -6.41, 36.04], [-7.11, -5.44, 35.88], [-7.1, -5.45, 32.68], [-4.01, -6.35, 32.73], [-3.92, -6.4, 29.72], [-7.51, -5.63, 29.57], [-9.16, -1.61, 38.9], [-6.08, -2.57, 39.14], [-6.07, -2.56, 36.04], [-9.16, -1.6, 35.88], [-9.1, -1.6, 32.56], [-6.09, -2.56, 32.77], [-6.09, -2.72, 29.39], [-9.24, -1.72, 29.57], [-5.05, 0.31, 38.9], [-1.97, -0.65, 39.14], [-1.96, -0.64, 36.04], [-5.05, 0.32, 35.88], [-5.13, 0.3, 32.68], [-2.04, -0.63, 32.92], [-1.97, -0.6, 30.03], [-4.84, 0.4, 29.63], [-7.1, 4.16, 38.9], [-8.14, -8.33, 39.14], [-8.12, -8.33, 36.04], [-7.11, 4.16, 35.88], [-7.12, 4.18, 32.64], [-8.21, -8.35, 32.83], [-7.89, -8.45, 29.96], [-7.35, 4.34, 29.56]], "largest_force_eV_per_A": 0.077}, "run_times": ["structure search with the learned potential PET-MAD and D3 (228 atoms): 350 s on 16 vCPUs (AMD EPYC).", "r²SCAN+rVV10 potentials and edges of a bulk crystal in our DFT code (12 atoms): 6 s on 16 vCPUs (AMD EPYC).", "HSE06 band edges of a bulk crystal in our DFT code (12 atoms): 13 s on 16 vCPUs (AMD EPYC).", "r²SCAN+rVV10 relaxation of a slab in our DFT code, 3 runs (48 to 228 atoms): 72 to 1,086 s each on 16 vCPUs (AMD EPYC).", "r²SCAN+rVV10 single point of a slab in our DFT code (228 atoms): 522 s on 60 vCPUs (AMD EPYC).", "r²SCAN+rVV10 single point of a slab in our DFT code, 2 runs (48 to 180 atoms): 57 to 546 s each on 16 vCPUs (AMD EPYC, Intel Xeon)."]}